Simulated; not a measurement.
{"material": "P-3m1 HfS₂(0001) on Fm-3m SrF₂(111)", "family": "junctions of semiconductors and insulators", "design": {"substrate": "SrF2", "film": "HfS2", "fit": 1}, "method": "One abrupt interface between two stoichiometric slabs in vacuum, at 0 K, with the film strained to the substrate. Indices are on the axes of each space group's standard setting. Each crystal was relaxed beforehand in r²SCAN+rVV10 in VASP. The learned potential PET-MAD ranked its faces and endings, and with D3 chose the arrangement, and but for magnetic metals and some other magnets set the film's thinning and inner displacements and each slab's far face, which DFT holds as they are. r²SCAN+rVV10 in our DFT code (PAW, 480 eV, dipole correction) relaxed up to 6 Å on each side of the interface, and the same atoms of each slab alone, for up to three pairs of endings. The values are those of the pair with the highest work of separation less the cost of its two cuts, which is the potential's less what the bare slabs gain in DFT. Band edges are those of the unstrained bulk crystals in HSE06, plus any spin–orbit shift from r²SCAN in VASP, lined up by the atoms' potentials in each slab's middle, and followed to the interface along any field there.", "check_against_measurements": {"summary": "The valence offsets were compared with published measurements on 103 pairs, whatever face was measured, and the conduction offsets on 40, many of them derived from measured gaps. They were 0.91 and 0.93 eV off (root mean square). Half of the valence offsets were within 0.38 eV, but 19 missed by over 1 eV, and the worst by 3.9 eV. Sorted afterwards, those with a face that is said to be made neutral by a partly filled plane, or with a warning of a field, did no better than predicting no change, and those with a gap of over 6 eV were about 1.2 eV off. The work and the dipole are unchecked. About a fifth of the library was added after this comparison: most of its magnets, ordered alloys and semimetals, every crystal of over 24 atoms, and those with Pr, Nd or a noble gas.", "properties": {"valence offset": {"bar": "missed, with a mean error in a change of 0.92 eV, against a bar of 0.35 and 1.76 for predicting no change", "least_change_taken_as_resolved": "0.95 eV"}, "conduction offset": {"bar": "missed, with a mean error in a change of 0.70 eV, against a bar of 0.35 and 1.42 for predicting no change", "least_change_taken_as_resolved": "0.95 eV"}}}, "known_limit": "Our DFT code often warns that a k-mesh, which is shifted off Γ, lacks the crystal's symmetry. For 107 bulk crystals with that warning, the HSE06 gaps were within 0.1 eV of VASP's. Its effect on the slabs is untested.", "warnings": ["Nothing tests how far the two crystals would react in time, or whether this interface could be grown. Other faces, endings or oxygen contents can give very different values."], "substrate": {"formula": "SrF2", "space_group": "Fm-3m", "lattice_lengths_A": [5.774, 5.774, 5.774], "face": "(111)", "cells_in_the_ending": 1, "outer_planes_before_relaxing": "F, Sr at 0.8 Å, F at 1.7 Å", "on_the_relaxed_bare_face": "each element's outermost atom lies at a depth of 0.0 Å for F and 0.8 Å for Sr", "hse06_gap_eV": 9.07, "r2scan_rvv10_gap_without_spin_orbit_coupling_eV": 7.5, "spin_orbit_coupling_included": true, "bare_ionisation_energy_eV": 9.4, "bare_electron_affinity_eV": 0.33}, "film": {"formula": "HfS2", "space_group": "P-3m1", "lattice_lengths_A": [3.63, 3.63, 5.885], "face": "(0001)", "cells_in_the_ending": 1, "outer_planes_before_relaxing": "S, Hf at 1.4 Å, S at 2.9 Å", "on_the_relaxed_bare_face": "each element's outermost atom lies at a depth of 0.0 Å for S and 1.5 Å for Hf", "note": "The lattice lengths are the unstrained crystal's, and the bare levels the strained film's.", "hse06_gap_eV": 1.85, "r2scan_rvv10_gap_without_spin_orbit_coupling_eV": 1.33, "spin_orbit_coupling_included": true, "bare_ionisation_energy_eV": 6.72, "bare_electron_affinity_eV": 4.87}, "fit": "4 cells of HfS₂(0001) on 3 of SrF₂(111), with [2-1-10] along [1-21], in 43.3 Å² and 102 atoms; the film is strained by −2.6% and −2.6% in the plane and +2.6% along its normal", "values": {"valence_offset_eV": 2.82, "conduction_offset_eV": -4.4, "work_of_separation_J_per_m2": 0.24, "shortest_distance_across_A": 2.99, "interface_dipole_eV": 0.14, "alignment": "straddling (type I), with the lower conduction edge in HfS₂ and the higher valence edge in HfS₂"}, "standard_errors": {}, "definitions": {"valence_offset_eV": "The film's valence edge less the substrate's.", "conduction_offset_eV": "The film's conduction edge less the substrate's.", "work_of_separation_J_per_m2": "The energy to part the interface into two relaxed slabs, with the film still strained.", "shortest_distance_across_A": "The shortest distance between an atom of the substrate and one of the film.", "interface_dipole_eV": "How far joining raises the film's levels against the substrate's, from where a common vacuum level puts them."}, "search": ["the learned potential PET-MAD, with D3's dispersion, relaxed 32 placings, and has a work of separation of 0.30 J/m² for this one", "SrF₂ ends, before relaxing and in one cell of its face, in F, Sr at 0.8 Å, F at 1.7 Å", "HfS₂ ends, before relaxing and in one cell of its face, in S, Hf at 1.4 Å, S at 2.9 Å"], "other_endings": [], "bonding": "shortest distance across 2.99 Å (S–F, the film's atom first); contacts within 1.17 times their covalent radii and 0.7 Å of both atoms' shortest: none", "structure": {"cell_A": [[0.0, 7.072, 0.0], [-6.124, -3.536, 0.0], [0.0, 0.0, 56.0]], "symbols": "F Sr F F Sr F F Sr F F Sr F F Sr F F Sr F F Sr F F Sr F F Sr F F Sr F F Sr F F Sr F F Sr F F Sr F F Sr F F Sr F F Sr F F Sr F S Hf S S Hf S S Hf S S Hf S S Hf S S Hf S S Hf S S Hf S S Hf S S Hf S S Hf S S Hf S S Hf S S Hf S S Hf S S Hf S", "substrate_atoms": 54, "positions_from_the_learned_potential_A": [[-4.08, 0.0, 7.05], [-2.04, 1.18, 7.87], [-4.08, 2.36, 8.71], [-2.04, 1.18, 10.35], [-4.08, 2.36, 11.19], [-4.08, -0.0, 12.02], [-4.08, 2.36, 13.69], [-4.08, -0.0, 14.52], [-2.04, 1.18, 15.36], [-4.08, -0.0, 17.02], [-2.04, 1.18, 17.86], [-4.08, 2.36, 18.69], [-2.04, 1.18, 20.36], [-4.08, 2.36, 21.21], [-4.08, -0.0, 22.03], [-4.07, 2.36, 23.66], [-4.08, 0.0, 24.53], [-2.02, 1.17, 25.25], [-6.12, 3.54, 7.05], [-4.08, 4.71, 7.87], [-6.12, -1.18, 8.71], [-4.08, -2.36, 10.35], [-0.0, 2.36, 11.19], [0.0, 0.0, 12.02], [-6.12, -1.18, 13.69], [0.0, 0.0, 14.52], [-4.08, 4.71, 15.36], [0.0, 0.0, 17.02], [-4.08, 4.71, 17.86], [-6.12, -1.18, 18.69], [-4.08, 4.71, 20.36], [-0.0, 2.36, 21.21], [-6.12, 3.54, 22.02], [-6.12, -1.16, 23.67], [-6.12, -3.53, 24.52], [-4.09, -2.36, 25.26], [-2.04, 3.54, 7.05], [-6.12, 1.18, 7.87], [-2.04, 5.89, 8.71], [-6.12, 1.18, 10.35], [-2.04, -1.18, 11.19], [-2.04, 3.54, 12.02], [-2.04, 5.89, 13.69], [-2.04, 3.54, 14.52], [-0.0, 4.71, 15.36], [-2.04, 3.54, 17.02], [-6.12, 1.18, 17.86], [-2.04, 5.89, 18.69], [-6.12, 1.18, 20.36], [-2.04, 5.89, 21.21], [-2.04, 3.53, 22.03], [-2.05, 5.89, 23.66], [-2.04, 3.54, 24.53], [-6.12, 1.2, 25.25], [-1.95, 0.11, 48.95], [-3.99, 0.1, 47.47], [-2.97, 1.87, 45.99], [-1.95, 0.1, 42.97], [-3.99, 0.1, 41.49], [-2.97, 1.87, 40.01], [-1.95, 0.1, 36.93], [-3.99, 0.1, 35.45], [-2.97, 1.87, 33.97], [-1.97, 0.07, 30.96], [-4.01, 0.07, 29.49], [-3.0, 1.85, 28.01], [-1.95, 3.64, 48.95], [-3.99, 3.64, 47.47], [-2.97, -1.66, 45.99], [-1.95, 3.64, 42.97], [-3.99, 3.64, 41.49], [-2.97, -1.67, 40.01], [-1.95, 3.64, 36.93], [-3.99, 3.64, 35.45], [-2.97, -1.67, 33.97], [-1.97, 3.61, 30.96], [-4.01, 3.61, 29.49], [-2.99, -1.69, 28.01], [-5.01, -1.66, 48.95], [-0.93, 1.87, 47.47], [-6.03, 0.11, 45.99], [-5.01, -1.67, 42.97], [-0.92, 1.87, 41.49], [-6.03, 0.1, 40.01], [-5.01, -1.67, 36.93], [-0.92, 1.87, 35.45], [-6.03, 0.1, 33.97], [-5.04, -1.69, 30.96], [-0.96, 1.84, 29.49], [-6.06, 0.06, 28.01], [-5.01, 1.87, 48.95], [-0.93, 5.4, 47.47], [-6.03, -3.43, 45.99], [-5.01, 1.87, 42.97], [-0.92, 5.4, 41.49], [-6.03, -3.44, 40.01], [-5.01, 1.87, 36.93], [-0.92, 5.4, 35.45], [-6.03, -3.44, 33.97], [-5.04, 1.85, 30.96], [-0.95, 5.37, 29.48], [-6.06, -3.46, 27.99]], "relaxed_positions_A": [[-4.08, 0.0, 7.05], [-2.04, 1.18, 7.87], [-4.08, 2.36, 8.71], [-2.04, 1.18, 10.35], [-4.08, 2.36, 11.19], [-4.08, 0.0, 12.02], [-4.08, 2.36, 13.69], [-4.08, 0.0, 14.52], [-2.04, 1.18, 15.36], [-4.08, 0.0, 17.02], [-2.04, 1.18, 17.86], [-4.08, 2.36, 18.69], [-2.04, 1.18, 20.36], [-4.08, 2.36, 21.18], [-4.08, 0.0, 22.03], [-4.08, 2.35, 23.66], [-4.08, -0.0, 24.49], [-2.03, 1.17, 25.27], [-6.12, 3.54, 7.05], [-4.08, 4.71, 7.87], [-6.12, -1.18, 8.71], [-4.08, -2.36, 10.35], [-0.0, 2.36, 11.19], [0.0, 0.0, 12.02], [-6.12, -1.18, 13.69], [0.0, 0.0, 14.52], [-4.08, 4.71, 15.36], [0.0, 0.0, 17.02], [-4.08, 4.71, 17.86], [-6.12, -1.18, 18.69], [-4.08, 4.71, 20.36], [0.0, 2.36, 21.18], [-6.12, 3.54, 22.02], [-6.12, -1.17, 23.66], [-6.12, -3.53, 24.49], [-4.09, -2.36, 25.28], [-2.04, 3.54, 7.05], [-6.12, 1.18, 7.87], [-2.04, 5.89, 8.71], [-6.12, 1.18, 10.35], [-2.04, -1.18, 11.19], [-2.04, 3.54, 12.02], [-2.04, 5.89, 13.69], [-2.04, 3.54, 14.52], [0.0, 4.71, 15.36], [-2.04, 3.54, 17.02], [-6.12, 1.18, 17.86], [-2.04, 5.89, 18.69], [-6.12, 1.18, 20.36], [-2.04, 5.89, 21.18], [-2.04, 3.54, 22.03], [-2.05, 5.89, 23.66], [-2.04, 3.54, 24.49], [-6.12, 1.2, 25.27], [-1.98, 0.08, 48.95], [-4.02, 0.08, 47.47], [-3.0, 1.85, 45.99], [-1.97, 0.08, 42.98], [-4.01, 0.08, 41.49], [-2.99, 1.84, 40.01], [-1.97, 0.08, 36.94], [-4.01, 0.08, 35.45], [-2.99, 1.84, 33.97], [-1.96, 0.08, 30.99], [-4.01, 0.08, 29.52], [-3.0, 1.85, 28.04], [-1.98, 3.62, 48.95], [-4.02, 3.61, 47.47], [-3.0, -1.69, 45.99], [-1.97, 3.61, 42.98], [-4.01, 3.61, 41.49], [-2.99, -1.69, 40.01], [-1.97, 3.61, 36.94], [-4.01, 3.61, 35.45], [-2.99, -1.69, 33.97], [-1.97, 3.61, 30.99], [-4.01, 3.62, 29.51], [-2.99, -1.68, 28.04], [-5.04, -1.69, 48.95], [-0.96, 1.84, 47.47], [-6.06, 0.08, 45.99], [-5.04, -1.69, 42.98], [-0.95, 1.85, 41.49], [-6.05, 0.08, 40.01], [-5.04, -1.69, 36.94], [-0.95, 1.85, 35.45], [-6.05, 0.08, 33.97], [-5.03, -1.69, 30.99], [-0.95, 1.85, 29.51], [-6.05, 0.07, 28.04], [-5.04, 1.85, 48.95], [-0.96, 5.38, 47.47], [-6.06, -3.45, 45.99], [-5.04, 1.85, 42.98], [-0.95, 5.38, 41.49], [-6.05, -3.46, 40.01], [-5.04, 1.85, 36.94], [-0.95, 5.38, 35.45], [-6.05, -3.46, 33.97], [-5.03, 1.85, 30.99], [-0.95, 5.38, 29.51], [-6.05, -3.46, 28.02]], "largest_force_eV_per_A": 0.056}, "notes_on_the_results": {"warnings": ["In the slab of HfS₂, the elements' potentials have shifted from the bulk's by amounts that differ by 0.26 eV, and their mean places its edges."]}, "run_times": ["structure search with the learned potential PET-MAD and D3 (102 atoms): 124 s on 16 vCPUs (AMD EPYC).", "r²SCAN+rVV10 potentials and edges of a bulk crystal in our DFT code, 2 runs (3 atoms): 5 to 8 s each on 16 vCPUs (AMD EPYC, Intel Xeon).", "HSE06 band edges of a bulk crystal in our DFT code, 2 runs (3 atoms): 8 to 9 s each on 16 vCPUs (AMD EPYC, Intel Xeon).", "r²SCAN+rVV10 relaxation of a slab in our DFT code, 3 runs (48 to 102 atoms): 33 to 397 s each on 16 vCPUs (AMD EPYC).", "r²SCAN+rVV10 single point of a slab in our DFT code, 3 runs (48 to 102 atoms): 26 to 144 s each on 16 vCPUs (AMD EPYC)."]}